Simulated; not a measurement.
{"title": "Ordered monolayers of R–OH (R = 1H,1H,2H,2H-perfluorodecyl) on bare NiAl(110)", "method": "Plane-wave PAW DFT in VASP 6.6.1, at 0 K with no vibrations. rev-vdW-DF2 relaxed the structures, and r²SCAN+rVV10, optB88-vdW and BEEF-vdW are single points on those. The three vdW-DFs use VASP's recommended PAW datasets at 500 eV, and r²SCAN+rVV10 harder ones at 600 eV. The single points have real-space projectors, a dipole correction and on a metal a finer mesh of k-points than the relaxations. Smearing is Gaussian, of 0.15 eV on a metal and otherwise 0.03, and energies are extrapolated to none. At each density, rigid molecules with extended chains were packed from random starts, the learned potential PET-MAD-S with D3 relaxed and varied the best of those, and DFT relaxed the lowest few. The free molecule is the lowest of up to four conformers, with its chain extended.", "known_errors": "This kind of calculation missed our marks against measured monolayers, each of which was compared at its measured density, or else at the one with the lowest energy per molecule. For 33 layers the change of work function was off by 0.5 to 0.6 eV (69 to 87%, by the functional), mostly too negative, which is about as poor as guessing one value. Only 8 of those were measured from a clean face, and there rev-vdW-DF2 was off by 0.4 eV (56%). The tilts of 22 were off by 23° (109%), mostly too large. The thicknesses of 13 were off by 18%, and the densities of 18 by 19%, both mostly too small. The energies are unchecked. A second, harder search of 55 random layers found a packing over 0.1 eV lower for 3 of them, by up to 0.3 eV (16%). It moved their changes of work function, which depend strongly on the packing, by about 0.14 eV (12%) on average, and by up to 1.6 eV. Finer k-points moved 16 layers' energies by at most 0.02 eV (0.3% on average). The layer is a perfect crystal with at most three molecules in its cell, on a flat face. So small a cell can space the heads unevenly, which overstates a layer's crowding. A real layer has disordered chains, domains and pinholes, and may rebuild the face, as thiolates do on Cu, Ag and Au by binding adatoms. The search started from the stated form of the head, with acidic protons free to move, so another form may be lower. No barrier to forming the layer, or to its falling apart, was calculated. The energies leave out the entropy that a gas loses on binding, and any solvent, so they don't by themselves say which density forms. ", "face": {"name": "bare NiAl(110)", "made": "The slab was cut from the bulk crystal, with 4 atomic layers. The lowest 2 are held at the bulk's places. It keeps the lattice constants of r²SCAN+rVV10, and was relaxed again in each layer's own cell."}, "molecule": {"formula": "C₁₀H₅F₁₇O", "smiles": "OCCC(F)(F)C(F)(F)C(F)(F)C(F)(F)C(F)(F)C(F)(F)C(F)(F)C(F)(F)F", "R": "1H,1H,2H,2H-perfluorodecyl"}, "equation": "R–OH → RO* + ½ H₂", "notation": "* marks what is on the face, and a negative energy is downhill from the clean face and the gas. A tilt is from the face's normal, and the thickness runs from the clean face's highest atom to each molecule's highest, both other than H, and is averaged over the cell's molecules. The change of work function is that of the vacuum level over the face, against that under the slab.", "layers": [{"molecules_per_nm²": 3.46, "area_per_molecule_Å²": 28.9, "molecules_in_the_cell": 2, "k_points": "4×8", "energy_of_the_equation_per_molecule_eV": {"rev-vdW-DF2": -1.56, "r²SCAN+rVV10": -1.73, "optB88-vdW": -2.13, "BEEF-vdW": -1.58}, "energy_per_area_in_rev-vdW-DF2_eV_per_nm²": -5.4, "change_of_work_function_eV": {"rev-vdW-DF2": 0.21, "r²SCAN+rVV10": 0.12, "optB88-vdW": 0.23, "BEEF-vdW": 0.3}, "work_function_of_the_clean_slab_eV": {"rev-vdW-DF2": 4.92, "r²SCAN+rVV10": 4.87, "optB88-vdW": 4.9, "BEEF-vdW": 4.91}, "tilt_of_each_tail_degrees": [31, 30], "thickness_Å": 13.8, "gauche_bonds_within_the_cell's_tails": 0, "each_molecule's_bonds_to_the_face_Å": ["O–Al 1.95, O–Al 1.97, O–Ni 2.20", "O–Al 1.92, O–Al 1.95"], "packings_relaxed_with_the_potential": 80, "DFT's_other_packings_above_it_eV_per_molecule": [0.02, 0.03]}, {"molecules_per_nm²": 2.89, "area_per_molecule_Å²": 34.6, "molecules_in_the_cell": 1, "k_points": "6×8", "energy_of_the_equation_per_molecule_eV": {"rev-vdW-DF2": -1.5, "r²SCAN+rVV10": -1.73, "optB88-vdW": -2.07, "BEEF-vdW": -1.42}, "energy_per_area_in_rev-vdW-DF2_eV_per_nm²": -4.3, "change_of_work_function_eV": {"rev-vdW-DF2": -0.6, "r²SCAN+rVV10": -0.68, "optB88-vdW": -0.6, "BEEF-vdW": -0.54}, "work_function_of_the_clean_slab_eV": {"rev-vdW-DF2": 4.92, "r²SCAN+rVV10": 4.88, "optB88-vdW": 4.9, "BEEF-vdW": 4.91}, "tilt_of_each_tail_degrees": [47], "thickness_Å": 11.4, "gauche_bonds_within_the_cell's_tails": 0, "each_molecule's_bonds_to_the_face_Å": ["O–Al 1.95, O–Al 1.97, O–Ni 2.22"], "packings_relaxed_with_the_potential": 76, "DFT's_other_packings_above_it_eV_per_molecule": [0.03, 0.25]}, {"molecules_per_nm²": 2.47, "area_per_molecule_Å²": 40.4, "molecules_in_the_cell": 2, "k_points": "4×6", "energy_of_the_equation_per_molecule_eV": {"rev-vdW-DF2": -1.59, "r²SCAN+rVV10": -1.7, "optB88-vdW": -2.11, "BEEF-vdW": -1.59}, "energy_per_area_in_rev-vdW-DF2_eV_per_nm²": -3.9, "change_of_work_function_eV": {"rev-vdW-DF2": -0.29, "r²SCAN+rVV10": -0.36, "optB88-vdW": -0.28, "BEEF-vdW": -0.22}, "work_function_of_the_clean_slab_eV": {"rev-vdW-DF2": 4.89, "r²SCAN+rVV10": 4.86, "optB88-vdW": 4.88, "BEEF-vdW": 4.89}, "tilt_of_each_tail_degrees": [54, 49], "thickness_Å": 11.0, "gauche_bonds_within_the_cell's_tails": 0, "each_molecule's_bonds_to_the_face_Å": ["O–Al 1.92, O–Al 1.95", "O–Al 1.92, O–Al 1.95"], "packings_relaxed_with_the_potential": 80, "DFT's_other_packings_above_it_eV_per_molecule": [0.05, 0.16]}], "between_the_densities": {"molecules_per_nm²_with_the_lowest_energy_per_molecule": {"rev-vdW-DF2": 2.47, "r²SCAN+rVV10": 3.46, "optB88-vdW": 3.46, "BEEF-vdW": 2.47}, "one_density_is_within_0.05_eV_of_the_lowest_in_every_method": true, "energy_of_each_added_molecule_eV": {"from 2.47 to 2.89 per nm²": {"rev-vdW-DF2": -1.0, "r²SCAN+rVV10": -1.9, "optB88-vdW": -1.9, "BEEF-vdW": -0.4}, "from 2.89 to 3.46 per nm²": {"rev-vdW-DF2": -1.9, "r²SCAN+rVV10": -1.7, "optB88-vdW": -2.4, "BEEF-vdW": -2.4}}, "note": "An added molecule's energy is a small difference between two layers, which magnifies their errors several times."}, "structure_of_one_layer": {"molecules_per_nm²": 3.46, "cell_Å": [[-8.572, 8.082, 0.0], [-2.857, -4.041, 0.0], [0.0, 0.0, 42.0]], "atoms_Å": ["Ni -2.86 2.02 1.00 held", "Al -4.29 4.04 1.00 held", "Ni -5.71 4.04 3.02 held", "Al -7.14 2.02 3.02 held", "Ni -8.57 2.04 5.01", "Al -7.14 4.05 5.04", "Ni -8.53 4.04 6.98", "Al -7.12 6.05 7.22", "Ni -8.57 6.06 1.00 held", "Al -1.43 0.00 1.00 held", "Ni -2.86 0.00 3.02 held", "Al -4.29 -2.02 3.02 held", "Ni -2.87 2.01 4.99", "Al -4.30 -0.00 5.03", "Ni -5.73 -0.08 6.96", "Al -4.30 2.01 7.31", "Ni -2.86 -2.02 1.00 held", "Al -4.29 0.00 1.00 held", "Ni -5.71 0.00 3.02 held", "Al -4.29 2.02 3.02 held", "Ni -5.71 2.03 5.16", "Al -4.28 4.05 5.04", "Ni -5.68 4.12 6.93", "Al -7.14 2.05 7.28", "Ni -8.57 2.02 1.00 held", "Al -10.00 4.04 1.00 held", "Ni 0.00 0.00 3.02 held", "Al -1.43 -2.02 3.02 held", "Ni -2.87 -2.02 5.13", "Al -1.43 0.00 5.06", "Ni -2.90 0.05 6.93", "Al -4.31 -2.02 7.23", "Ni -5.71 2.02 1.00 held", "Al -7.14 4.04 1.00 held", "Ni -8.57 4.04 3.02 held", "Al -7.14 6.06 3.02 held", "Ni -8.56 6.08 5.06", "Al -10.00 4.05 5.07", "Ni -0.01 -0.10 7.01", "Al -1.42 -2.03 7.23", "O 0.00 1.55 8.47", "C -0.10 1.38 9.91", "C 1.11 0.64 10.46", "C 0.86 0.27 11.91", "F -0.17 -0.66 11.97", "F 0.44 1.38 12.61", "C 2.10 -0.33 12.64", "F 3.16 0.51 12.43", "F 2.40 -1.54 12.05", "C 1.91 -0.55 14.18", "F 1.71 0.67 14.77", "F 0.80 -1.32 14.36", "C 3.11 -1.24 14.93", "F 3.18 -2.54 14.54", "F 4.27 -0.61 14.58", "C 2.98 -1.16 16.50", "F 3.27 0.12 16.88", "F 1.68 -1.43 16.85", "C 3.91 -2.15 17.28", "F 3.48 -3.43 17.05", "F 5.18 -2.01 16.79", "C 3.95 -1.93 18.83", "F 2.68 -2.05 19.32", "F 4.41 -0.68 19.10", "C 4.86 -2.93 19.62", "F 4.78 -2.61 20.93", "F 4.44 -4.21 19.46", "F 6.14 -2.83 19.22", "H -0.19 2.39 10.36", "H -1.03 0.82 10.11", "H 2.02 1.27 10.40", "H 1.30 -0.28 9.88", "O -5.75 2.00 8.60", "C -5.86 2.31 10.01", "C -4.55 1.92 10.70", "C -4.61 2.23 12.18", "F -5.67 1.56 12.76", "F -4.84 3.58 12.37", "C -3.29 1.85 12.93", "F -2.30 2.64 12.42", "F -2.99 0.55 12.62", "C -3.33 1.98 14.49", "F -3.67 3.27 14.80", "F -4.31 1.15 14.95", "C -1.99 1.63 15.24", "F -1.66 0.34 14.96", "F -1.01 2.45 14.77", "C -2.07 1.80 16.80", "F -2.19 3.13 17.09", "F -3.18 1.15 17.27", "C -0.82 1.24 17.56", "F -0.85 -0.13 17.50", "F 0.31 1.68 16.95", "C -0.75 1.66 19.07", "F -1.97 1.52 19.65", "F -0.37 2.97 19.15", "C 0.28 0.83 19.91", "F 0.42 1.41 21.12", "F -0.15 -0.44 20.09", "F 1.49 0.80 19.30", "H -6.06 3.39 10.13", "H -6.71 1.74 10.43", "H -3.71 2.48 10.26", "H -4.36 0.84 10.57"]}, "run_times": ["rev-vdW-DF2 relaxation of a molecule in VASP, with the learned potential PET-MAD-S choosing the steps, 2 runs (33 atoms): 599 to 876 s each on 32 vCPUs (AMD EPYC).", "single points of a molecule in VASP, in rev-vdW-DF2, optB88-vdW, BEEF-vdW (33 atoms): 692 s on 32 vCPUs (AMD EPYC).", "single points of a molecule in VASP, in r²SCAN+rVV10 (33 atoms): 335 s on 32 vCPUs (AMD EPYC).", "rev-vdW-DF2 relaxation of a molecule in VASP, with the learned potential PET-MAD-S choosing the steps (2 atoms): 160 s on 8 vCPUs (AMD EPYC).", "single points of a molecule in VASP, in rev-vdW-DF2, optB88-vdW, BEEF-vdW (2 atoms): 206 s on 8 vCPUs (AMD EPYC).", "single points of a molecule in VASP, in r²SCAN+rVV10 (2 atoms): 183 s on 8 vCPUs (AMD EPYC).", "search over packings with the learned potential PET-MAD-S and D3, 2 runs (104 to 120 atoms): 671 to 704 s each on 32 vCPUs (AMD EPYC).", "rev-vdW-DF2 relaxation in VASP, with the learned potential PET-MAD-S choosing the steps, 12 runs (56 to 120 atoms): 1,545 to 12,869 s each on 32 vCPUs (AMD EPYC, Intel Xeon).", "rev-vdW-DF2 relaxation in VASP, with the learned potential PET-MAD-S choosing the steps, 5 runs (24 to 40 atoms): 542 to 1,402 s each on 16 vCPUs (AMD EPYC, Intel Xeon).", "single points in VASP, in rev-vdW-DF2, optB88-vdW, BEEF-vdW, 7 runs (56 to 120 atoms): 1,349 to 7,815 s each on 32 vCPUs (AMD EPYC, Intel Xeon).", "single points in VASP, in rev-vdW-DF2, optB88-vdW, BEEF-vdW, 3 runs (24 to 40 atoms): 2,245 to 3,992 s each on 16 vCPUs (AMD EPYC).", "single points in VASP, in r²SCAN+rVV10, 6 runs (24 to 120 atoms): 3,858 to 24,218 s each on 32 vCPUs (AMD EPYC).", "single points in VASP, in rev-vdW-DF2, with spin, 3 runs (56 to 120 atoms): 621 to 2,982 s each on 32 vCPUs (AMD EPYC, Intel Xeon).", "search over packings with the learned potential PET-MAD-S and D3 (56 atoms): 326 s on 16 vCPUs (AMD EPYC)."]}